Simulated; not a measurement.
{"formula": "V6Mn7", "space_group": "R-3m", "property": "plasma frequency and Fermi velocity", "method": {"name": "r²SCAN", "program": "The DFT code and BoltzTraP2 26.3.1", "known_error": "In our tests on 28 metals, its plasma frequencies missed the measured ones by 13% in the median and were mostly too high, most of all in the magnets Fe and FeSn, at 1.7 and 2.6 times the measured."}, "notes": ["BoltzTraP2 interpolated the bands from 396 irreducible k-points. The sums over the Fermi surface are at 300 K, without spin–orbit coupling. The plasma frequency is Drude's, unscreened. All electrons are taken to have one mean free path λ, which isn't calculated. Correlations that make electrons heavier are left out.", "These are the figures of the magnetic order that is given, and can change much with that order.", "The remaining notes are on the crystal's structure and ground state.", "r²SCAN can give a metal moments that are too large, or that the real one lacks, and can choose the wrong order."], "values": {"plasma_frequency_eV": 2.03, "rms_fermi_velocity_1e5_m_per_s": 1.69, "resistivity_times_mean_free_path_1e-16_ohm_m2": 22.1, "lowest_plasma_frequency_eV": 1.97, "highest_plasma_frequency_eV": 2.06, "resistivity_times_mean_free_path_along_best_axis_1e-16_ohm_m2": 21.3, "resistivity_times_mean_free_path_along_worst_axis_1e-16_ohm_m2": 24.0, "spin_polarisation_of_current_percent": 16}, "structure": {"cell": {"a": 4.826, "c": 24.799}, "sites": [["V", "6c", 0, 0, 0.1666], ["V", "6c", 0, 0, 0.3509], ["V", "6c", 0, 0, 0.4568], ["Mn", "3a", 0, 0, 0], ["Mn", "18h", 0.1644, 0.8356, 0.7434]], "relaxed_in": "r²SCAN", "starting_structure": "a guess, made by putting other elements into a structure that a learned potential had relaxed, and scaling its cell"}, "ground_state": {"method": "r²SCAN", "program": "dft", "energy_above_hull_meV_per_atom": 265, "magnetic_order": "ferrimagnetic"}, "notes_on_the_results": {"notes": ["The plasma frequency is 2.06 eV in the ab plane and 1.97 along c, with a root mean square of 2.03.", "The resistivity times λ is 21.3 × 10⁻¹⁶ Ω m² in the ab plane and 24.0 along c, with a harmonic mean of 22.1.", "The mean plasma frequency is 1.55 eV for the majority spin and 1.32 eV for the minority spin, which add in squares. In these sums the two spins have 0.42 and 0.29 states per eV and atom, with root-mean-square velocities of 1.67 and 1.72 × 10⁵ m/s. With one relaxation time, the current's spin polarisation is 16%, in favour of the majority spin."]}, "run_times": {"this_property": ["r²SCAN single point with band energies, 5 runs (13 atoms, 500 k-points, spin-polarised): from 24 s (bands at 144 k-points) to 52 s (bands at 396 k-points) on 16 vCPUs, summing to 3.2 min.", "BoltzTraP2, band interpolation and Boltzmann transport, 3 runs (13 atoms, 16 bands): from 6 s (144 irreducible k-points) to 9 s (396 irreducible k-points) on 4 vCPUs (AMD EPYC), summing to 22 s.", "Together these used 52 vCPU-minutes."]}}